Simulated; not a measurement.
{"material": "R-3m Ba₃P₂O₈(0001) on P4/nmm BiOBr(001)", "family": "junctions of semiconductors and insulators", "design": {"substrate": "BiOBr", "film": "Ba3P2O8", "fit": 1}, "method": "One abrupt interface between two stoichiometric slabs in vacuum, at 0 K, with the film strained to the substrate. Indices are on the axes of each space group's standard setting. Each crystal was relaxed beforehand in r²SCAN+rVV10 in VASP. The learned potential PET-MAD ranked its faces and endings, and with D3 chose the arrangement, and but for magnetic metals and some other magnets set the film's thinning and inner displacements and each slab's far face, which DFT holds as they are. r²SCAN+rVV10 in our DFT code (PAW, 480 eV, dipole correction) relaxed up to 6 Å on each side of the interface, and the same atoms of each slab alone, for up to three pairs of endings. The values are those of the pair with the highest work of separation less the cost of its two cuts, which is the potential's less what the bare slabs gain in DFT. Band edges are those of the unstrained bulk crystals in HSE06, plus any spin–orbit shift, lined up by the atoms' potentials in each slab's middle, and followed to the interface along any field there. The spin–orbit shifts of BiOBr are HSE06's own, on that build. They're how far the whole zone's edges move, against the mean potential, when the coupling is turned on. The spin–orbit shifts of Ba₃P₂O₈ are from r²SCAN in VASP.", "check_against_measurements": {"summary": "The valence offsets were compared with published measurements on 103 pairs, whatever face was measured, and the conduction offsets on 40, many of them derived from measured gaps. They were 0.91 and 0.93 eV off (root mean square). Half of the valence offsets were within 0.38 eV, but 19 missed by over 1 eV, and the worst by 3.9 eV. Sorted afterwards, those with a face that is said to be made neutral by a partly filled plane, or with a warning of a field, did no better than predicting no change, and those with a gap of over 6 eV were about 1.2 eV off. The work and the dipole are unchecked. About a fifth of the library was added after this comparison: most of its magnets, ordered alloys and semimetals, every crystal of over 24 atoms, and those with Pr, Nd or a noble gas.", "properties": {"valence offset": {"bar": "missed, with a mean error in a change of 0.92 eV, against a bar of 0.35 and 1.76 for predicting no change", "least_change_taken_as_resolved": "0.95 eV"}, "conduction offset": {"bar": "missed, with a mean error in a change of 0.70 eV, against a bar of 0.35 and 1.42 for predicting no change", "least_change_taken_as_resolved": "0.95 eV"}}}, "known_limit": "Our DFT code often warns that a k-mesh, which is shifted off Γ, lacks the crystal's symmetry. For 107 bulk crystals with that warning, the HSE06 gaps were within 0.1 eV of VASP's. Its effect on the slabs is untested.", "warnings": ["Nothing tests how far the two crystals would react in time, or whether this interface could be grown. Other faces, endings or oxygen contents can give very different values."], "caution": "Some of these results are doubtful; see the notes after them.", "substrate": {"formula": "BiOBr", "space_group": "P4/nmm", "lattice_lengths_A": [3.926, 3.926, 8.146], "face": "(001)", "cells_in_the_ending": 1, "outer_planes_before_relaxing": "Br, Bi at 1.5 Å, O₂ at 2.8 Å", "on_the_relaxed_bare_face": "each element's outermost atom lies at a depth of 0.0 Å for Br, 1.6 Å for Bi and 2.8 Å for O", "hse06_gap_eV": 2.68, "r2scan_rvv10_gap_without_spin_orbit_coupling_eV": 2.52, "spin_orbit_coupling_included": true, "bare_ionisation_energy_eV": 7.82, "bare_electron_affinity_eV": 5.14}, "film": {"formula": "Ba3P2O8", "space_group": "R-3m", "lattice_lengths_A": [5.575, 5.575, 20.902], "face": "(0001)", "cells_in_the_ending": 1, "outer_planes_before_relaxing": "Ba, O₃ at 0.5 Å, P at 1.1 Å, BaO₂ at 2.6 Å", "on_the_relaxed_bare_face": "each element's outermost atom lies at a depth of 0.0 Å for Ba, 0.4 Å for O and 1.0 Å for P", "note": "The lattice lengths are the unstrained crystal's, and the bare levels the strained film's.", "hse06_gap_eV": 7.06, "r2scan_rvv10_gap_without_spin_orbit_coupling_eV": 5.98, "spin_orbit_coupling_included": true, "bare_ionisation_energy_eV": 5.1, "bare_electron_affinity_eV": -1.96}, "fit": "3 cells of Ba₃P₂O₈(0001) on 5 of BiOBr(001), with [1-210] along [110], in 77.1 Å² and 207 atoms; the film is strained by −0.4% and −4.2% in the plane and +2.0% along its normal", "values": {"valence_offset_eV": 2.29, "conduction_offset_eV": 6.67, "work_of_separation_J_per_m2": 0.24, "shortest_distance_across_A": 3.49, "interface_dipole_eV": -0.42, "alignment": "staggered (type II), with the lower conduction edge in BiOBr and the higher valence edge in Ba₃P₂O₈"}, "standard_errors": {"valence_offset_eV": 0.2, "conduction_offset_eV": 0.2, "interface_dipole_eV": 0.2}, "definitions": {"valence_offset_eV": "The film's valence edge less the substrate's.", "conduction_offset_eV": "The film's conduction edge less the substrate's.", "work_of_separation_J_per_m2": "The energy to part the interface into two relaxed slabs, with the film still strained.", "shortest_distance_across_A": "The shortest distance between an atom of the substrate and one of the film.", "interface_dipole_eV": "How far joining raises the film's levels against the substrate's, from where a common vacuum level puts them.", "standard_errors": "Rough allowances for tied endings, a field in a slab, charge in r²SCAN's bands or a semimetal's gap on the k-mesh. They aren't statistical, and leave out the method's own error."}, "search": ["the learned potential PET-MAD, with D3's dispersion, relaxed 32 placings, and has a work of separation of 0.42 J/m² for this one", "BiOBr ends, before relaxing and in one cell of its face, in Br, Bi at 1.5 Å, O₂ at 2.8 Å", "Ba₃P₂O₈ ends, before relaxing and in one cell of its face, in Ba, O₃ at 0.5 Å, P at 1.1 Å, BaO₂ at 2.6 Å"], "other_endings": [], "bonding": "shortest distance across 3.49 Å (Ba–Br, the film's atom first); contacts within 1.17 times their covalent radii and 0.7 Å of both atoms' shortest: Ba–Br 5.2 per nm² at 3.49–3.68 Å", "structure": {"cell_A": [[3.926, 3.926, 0.0], [-11.777, 7.851, 0.0], [0.0, 0.0, 57.6]], "symbols": "Br Bi O O Bi Br Br Bi O O Bi Br Br Bi O O Bi Br Br Bi O O Bi Br Br Bi O O Bi Br Br Bi O O Bi Br Br Bi O O Bi Br Br Bi O O Bi Br Br Bi O O Bi Br Br Bi O O Bi Br Br Bi O O Bi Br Br Bi O O Bi Br Br Bi O O Bi Br Br Bi O O Bi Br Br Bi O O Bi Br Ba O O O P O Ba O P O O O Ba Ba O O O P O Ba O P O O O Ba Ba O O O P O Ba O P O O O Ba Ba O O O P O Ba O P O O O Ba Ba O O O P O Ba O P O O O Ba Ba O O O P O Ba O P O O O Ba Ba O O O P O Ba O P O O O Ba Ba O O O P O Ba O P O O O Ba Ba O O O P O Ba O P O O O Ba", "substrate_atoms": 90, "positions_from_the_learned_potential_A": [[-5.89, 7.86, 6.63], [-7.86, 9.81, 8.22], [-7.85, 7.85, 9.46], [-5.89, 9.82, 9.46], [-5.89, 7.85, 10.71], [-7.85, 9.81, 12.25], [-5.89, 7.85, 14.8], [-7.85, 9.81, 16.35], [-7.85, 7.85, 17.6], [-5.89, 9.81, 17.6], [-5.89, 7.85, 18.85], [-7.85, 9.81, 20.39], [-5.89, 7.85, 22.95], [-7.86, 9.82, 24.45], [-7.85, 7.85, 25.72], [-5.89, 9.81, 25.71], [-5.89, 7.85, 26.94], [-7.85, 9.82, 28.51], [-1.97, 3.93, 6.63], [-3.93, 5.89, 8.22], [-3.93, 3.93, 9.46], [-1.97, 5.89, 9.46], [-1.97, 3.93, 10.71], [-3.93, 5.89, 12.25], [-1.96, 3.93, 14.8], [-3.93, 5.89, 16.35], [-3.93, 3.93, 17.6], [-1.96, 5.89, 17.6], [-1.96, 3.93, 18.85], [-3.93, 5.89, 20.39], [-1.96, 3.93, 22.95], [-3.93, 5.89, 24.45], [-3.92, 3.93, 25.71], [-1.96, 5.89, 25.71], [-1.96, 3.92, 26.93], [-3.92, 5.89, 28.52], [-5.89, 3.93, 6.63], [-7.86, 5.89, 8.22], [-3.93, 7.85, 9.46], [-5.89, 5.89, 9.46], [-5.89, 3.93, 10.71], [-7.85, 5.89, 12.25], [-1.96, 7.85, 14.8], [-7.85, 5.89, 16.35], [-3.93, 7.85, 17.6], [-5.89, 5.89, 17.6], [-1.96, 7.85, 18.85], [-7.85, 5.89, 20.39], [-1.96, 7.85, 22.95], [-7.85, 5.89, 24.45], [-3.93, 7.85, 25.72], [-5.89, 5.89, 25.71], [-5.89, 3.93, 26.92], [-7.86, 5.89, 28.59], [-9.82, 7.86, 6.63], [-0.01, 1.96, 8.22], [-0.0, 0.0, 9.46], [1.96, 1.96, 9.46], [-9.82, 7.85, 10.71], [0.0, 1.96, 12.25], [-9.81, 7.85, 14.8], [0.0, 1.96, 16.35], [0.0, 0.0, 17.6], [1.96, 1.96, 17.6], [-9.81, 7.85, 18.85], [0.0, 1.96, 20.39], [-9.81, 7.85, 22.95], [0.0, 1.96, 24.45], [3.92, 3.93, 25.71], [1.96, 1.96, 25.71], [-9.81, 7.85, 26.92], [-0.0, 1.95, 28.56], [1.96, 3.93, 6.63], [-0.01, 5.89, 8.22], [-0.0, 3.93, 9.46], [-1.97, 1.96, 9.46], [1.96, 3.93, 10.71], [0.0, 5.89, 12.25], [1.96, 3.93, 14.8], [0.0, 5.89, 16.35], [0.0, 3.93, 17.6], [-1.96, 1.96, 17.6], [1.96, 3.93, 18.85], [0.0, 5.89, 20.39], [1.96, 3.93, 22.95], [-0.01, 5.89, 24.45], [0.0, 3.93, 25.71], [-1.96, 1.97, 25.71], [1.96, 3.94, 26.93], [0.01, 5.91, 28.56], [-5.37, 9.35, 50.97], [-10.1, 7.99, 50.48], [-7.94, 10.15, 50.49], [-0.73, 0.78, 50.55], [-7.58, 11.55, 49.96], [-7.61, 11.57, 48.42], [-8.43, 8.49, 48.43], [-5.37, 9.34, 48.37], [-5.39, 9.36, 46.83], [-6.79, 8.99, 46.31], [-8.95, 6.85, 46.31], [-9.61, 9.66, 46.27], [-7.58, 11.55, 45.74], [-8.45, 8.5, 43.98], [2.54, 3.21, 43.41], [0.76, 1.44, 43.41], [-6.42, 10.41, 43.44], [-5.41, 9.38, 42.88], [1.12, 2.86, 41.35], [-7.58, 11.56, 41.3], [-8.42, 8.47, 41.26], [-8.44, 8.49, 39.73], [-9.84, 8.12, 39.2], [-8.07, 9.9, 39.2], [-7.43, 7.47, 39.16], [1.14, 2.83, 38.63], [-7.58, 11.55, 36.87], [-7.07, 8.89, 36.36], [-8.85, 7.11, 36.35], [-9.49, 9.53, 36.39], [-8.48, 8.52, 35.82], [-8.49, 8.54, 34.29], [1.12, 2.85, 34.19], [-7.57, 11.51, 34.24], [-7.6, 11.55, 32.7], [2.78, 3.34, 32.17], [0.62, 1.18, 32.19], [-6.59, 10.56, 32.11], [-8.5, 8.51, 31.61], [-4.06, 4.11, 50.97], [-4.87, 6.69, 50.48], [-6.63, 4.92, 50.49], [-7.27, 7.33, 50.55], [-6.27, 6.32, 49.96], [-6.31, 6.34, 48.42], [-3.2, 7.19, 48.43], [-4.06, 4.11, 48.37], [-4.08, 4.13, 46.83], [-5.48, 3.76, 46.31], [-3.71, 5.54, 46.31], [-4.38, 8.35, 46.27], [-6.27, 6.32, 45.74], [-3.22, 7.19, 43.98], [-7.93, 5.83, 43.41], [-5.78, 7.98, 43.41], [-5.11, 5.17, 43.44], [-4.1, 4.15, 42.88], [-5.43, 9.4, 41.35], [-6.27, 6.32, 41.3], [-3.19, 7.16, 41.26], [-3.21, 7.18, 39.73], [-4.61, 6.81, 39.2], [-6.76, 4.67, 39.2], [-2.19, 6.17, 39.16], [-5.4, 9.37, 38.63], [-6.27, 6.32, 36.87], [-1.83, 7.59, 36.35], [-3.6, 5.81, 36.35], [-4.25, 8.23, 36.39], [-3.23, 7.22, 35.82], [-3.24, 7.25, 34.29], [-5.45, 9.38, 34.19], [-6.2, 6.33, 34.25], [-6.27, 6.34, 32.71], [-7.69, 5.97, 32.23], [-5.92, 7.74, 32.16], [-5.27, 5.33, 32.12], [-3.24, 7.25, 31.61], [1.17, 2.81, 50.97], [0.37, 5.38, 50.48], [-1.4, 3.61, 50.49], [-2.04, 6.02, 50.55], [-1.04, 5.01, 49.96], [-1.07, 5.03, 48.42], [-1.89, 1.95, 48.43], [1.18, 2.8, 48.37], [1.16, 2.82, 46.83], [-0.25, 2.45, 46.31], [1.52, 4.23, 46.31], [-3.07, 3.11, 46.27], [-1.04, 5.01, 45.74], [-1.91, 1.96, 43.98], [-2.7, 4.52, 43.41], [-0.55, 6.67, 43.41], [0.13, 3.86, 43.44], [1.13, 2.84, 42.88], [-4.12, 4.16, 41.35], [-1.04, 5.01, 41.3], [-1.88, 1.93, 41.26], [-1.9, 1.95, 39.73], [0.62, 5.5, 39.2], [-1.53, 3.36, 39.2], [-0.89, 0.93, 39.16], [-4.09, 4.14, 38.63], [-1.04, 5.01, 36.87], [-0.53, 2.35, 36.35], [1.62, 4.5, 36.35], [-2.94, 2.99, 36.39], [-1.93, 1.98, 35.81], [-1.95, 1.99, 34.28], [-4.1, 4.17, 34.19], [-1.03, 4.97, 34.24], [-1.05, 5.02, 32.7], [-2.45, 4.66, 32.16], [-0.68, 6.43, 32.2], [-0.04, 4.02, 32.11], [-1.95, 1.99, 31.6]], "relaxed_positions_A": [[-5.89, 7.86, 6.63], [-7.86, 9.81, 8.22], [-7.85, 7.85, 9.46], [-5.89, 9.82, 9.46], [-5.89, 7.85, 10.71], [-7.85, 9.81, 12.25], [-5.89, 7.85, 14.8], [-7.85, 9.81, 16.35], [-7.85, 7.85, 17.6], [-5.89, 9.81, 17.6], [-5.89, 7.85, 18.85], [-7.85, 9.81, 20.39], [-5.89, 7.85, 22.95], [-7.85, 9.82, 24.49], [-7.85, 7.85, 25.74], [-5.89, 9.81, 25.74], [-5.89, 7.85, 26.98], [-7.85, 9.82, 28.52], [-1.97, 3.93, 6.63], [-3.93, 5.89, 8.22], [-3.93, 3.93, 9.46], [-1.97, 5.89, 9.46], [-1.97, 3.93, 10.71], [-3.93, 5.89, 12.25], [-1.96, 3.93, 14.8], [-3.93, 5.89, 16.35], [-3.93, 3.93, 17.6], [-1.96, 5.89, 17.6], [-1.96, 3.93, 18.85], [-3.93, 5.89, 20.39], [-1.96, 3.93, 22.95], [-3.93, 5.89, 24.49], [-3.92, 3.93, 25.73], [-1.96, 5.89, 25.73], [-1.96, 3.92, 26.98], [-3.93, 5.88, 28.53], [-5.89, 3.93, 6.63], [-7.86, 5.89, 8.22], [-3.93, 7.85, 9.46], [-5.89, 5.89, 9.46], [-5.89, 3.93, 10.71], [-7.85, 5.89, 12.25], [-1.96, 7.85, 14.8], [-7.85, 5.89, 16.35], [-3.93, 7.85, 17.6], [-5.89, 5.89, 17.6], [-1.96, 7.85, 18.85], [-7.85, 5.89, 20.39], [-1.96, 7.85, 22.95], [-7.85, 5.89, 24.49], [-3.93, 7.85, 25.74], [-5.89, 5.89, 25.73], [-5.89, 3.93, 26.96], [-7.85, 5.89, 28.58], [-9.82, 7.86, 6.63], [-0.01, 1.96, 8.22], [-0.0, 0.0, 9.46], [1.96, 1.96, 9.46], [-9.82, 7.85, 10.71], [0.0, 1.96, 12.25], [-9.81, 7.85, 14.8], [0.0, 1.96, 16.35], [0.0, 0.0, 17.6], [1.96, 1.96, 17.6], [-9.81, 7.85, 18.85], [0.0, 1.96, 20.39], [-9.81, 7.85, 22.95], [0.0, 1.96, 24.49], [3.92, 3.93, 25.73], [1.96, 1.96, 25.73], [-9.81, 7.85, 26.96], [-0.0, 1.96, 28.56], [1.96, 3.93, 6.63], [-0.01, 5.89, 8.22], [-0.0, 3.93, 9.46], [-1.97, 1.96, 9.46], [1.96, 3.93, 10.71], [0.0, 5.89, 12.25], [1.96, 3.93, 14.8], [0.0, 5.89, 16.35], [0.0, 3.93, 17.6], [-1.96, 1.96, 17.6], [1.96, 3.93, 18.85], [0.0, 5.89, 20.39], [1.96, 3.93, 22.95], [-0.0, 5.89, 24.49], [0.0, 3.93, 25.73], [-1.96, 1.96, 25.73], [1.96, 3.94, 26.98], [0.01, 5.89, 28.56], [-5.37, 9.35, 51.01], [-10.1, 7.99, 50.52], [-7.94, 10.15, 50.53], [-0.73, 0.78, 50.58], [-7.58, 11.55, 49.99], [-7.61, 11.57, 48.45], [-8.44, 8.49, 48.46], [-5.37, 9.34, 48.41], [-5.39, 9.36, 46.87], [-6.79, 8.99, 46.34], [-8.95, 6.84, 46.35], [-9.61, 9.65, 46.3], [-7.58, 11.55, 45.78], [-8.45, 8.5, 44.01], [2.54, 3.21, 43.44], [0.76, 1.43, 43.45], [-6.42, 10.4, 43.48], [-5.41, 9.38, 42.91], [1.12, 2.85, 41.38], [-7.58, 11.56, 41.34], [-8.42, 8.47, 41.3], [-8.44, 8.49, 39.76], [-9.84, 8.12, 39.23], [-8.07, 9.9, 39.24], [-7.43, 7.47, 39.19], [1.14, 2.83, 38.67], [-7.58, 11.55, 36.9], [-7.07, 8.89, 36.34], [-8.85, 7.11, 36.34], [-9.49, 9.53, 36.38], [-8.48, 8.52, 35.82], [-8.49, 8.53, 34.28], [1.12, 2.86, 34.21], [-7.57, 11.51, 34.2], [-7.6, 11.56, 32.66], [2.77, 3.35, 32.13], [0.62, 1.19, 32.15], [-6.59, 10.55, 32.07], [-8.5, 8.52, 31.69], [-4.06, 4.11, 51.01], [-4.87, 6.68, 50.52], [-6.63, 4.91, 50.53], [-7.27, 7.33, 50.58], [-6.27, 6.32, 49.99], [-6.31, 6.34, 48.45], [-3.2, 7.18, 48.46], [-4.06, 4.1, 48.41], [-4.08, 4.13, 46.87], [-5.48, 3.76, 46.34], [-3.71, 5.54, 46.35], [-4.38, 8.34, 46.3], [-6.27, 6.32, 45.78], [-3.22, 7.19, 44.01], [-7.93, 5.83, 43.44], [-5.78, 7.98, 43.45], [-5.11, 5.17, 43.48], [-4.1, 4.15, 42.91], [-5.43, 9.4, 41.38], [-6.27, 6.32, 41.34], [-3.19, 7.16, 41.3], [-3.21, 7.18, 39.76], [-4.61, 6.81, 39.23], [-6.76, 4.66, 39.24], [-2.19, 6.16, 39.19], [-5.4, 9.37, 38.67], [-6.27, 6.32, 36.9], [-1.82, 7.59, 36.34], [-3.6, 5.81, 36.34], [-4.25, 8.23, 36.38], [-3.23, 7.22, 35.82], [-3.24, 7.24, 34.28], [-5.44, 9.39, 34.21], [-6.21, 6.33, 34.21], [-6.27, 6.34, 32.67], [-7.69, 5.97, 32.18], [-5.92, 7.74, 32.12], [-5.28, 5.33, 32.07], [-3.25, 7.25, 31.69], [1.17, 2.8, 51.01], [0.37, 5.38, 50.52], [-1.4, 3.61, 50.53], [-2.04, 6.02, 50.58], [-1.04, 5.01, 49.99], [-1.07, 5.03, 48.45], [-1.89, 1.95, 48.46], [1.18, 2.79, 48.41], [1.16, 2.82, 46.87], [-0.25, 2.45, 46.34], [1.52, 4.23, 46.35], [-3.07, 3.11, 46.3], [-1.04, 5.01, 45.78], [-1.91, 1.96, 44.01], [-2.7, 4.52, 43.44], [-0.55, 6.67, 43.45], [0.12, 3.86, 43.48], [1.13, 2.84, 42.91], [-4.12, 4.16, 41.38], [-1.04, 5.01, 41.34], [-1.88, 1.93, 41.3], [-1.9, 1.95, 39.76], [0.62, 5.5, 39.23], [-1.53, 3.35, 39.24], [-0.89, 0.93, 39.19], [-4.09, 4.14, 38.67], [-1.04, 5.01, 36.9], [-0.52, 2.35, 36.33], [1.62, 4.49, 36.34], [-2.94, 2.99, 36.37], [-1.93, 1.97, 35.81], [-1.95, 1.99, 34.28], [-4.1, 4.17, 34.21], [-1.03, 4.97, 34.2], [-1.05, 5.02, 32.66], [-2.45, 4.66, 32.12], [-0.68, 6.43, 32.15], [-0.04, 4.02, 32.06], [-1.95, 2.0, 31.67]], "largest_force_eV_per_A": 0.009}, "notes_on_the_results": {"warnings": ["In r²SCAN's narrower gaps the two crystals' bands overlap, so charge that passes between them may make the offsets too small.", "The comparison with measurements had no search of the whole zone, and took every spin–orbit shift from r²SCAN, so it doesn't test how the edges of BiOBr are found here."]}, "run_times": ["structure search with the learned potential PET-MAD and D3 (207 atoms): 820 s on 16 vCPUs (AMD EPYC).", "r²SCAN+rVV10 potentials and edges of a bulk crystal in our DFT code, 2 runs (6 to 13 atoms): 5 to 6 s each on 16 vCPUs (AMD EPYC).", "HSE06 band edges of a bulk crystal in our DFT code, 2 runs (6 to 13 atoms): 8 to 21 s each on 16 vCPUs (AMD EPYC, Intel Xeon).", "r²SCAN+rVV10 relaxation of a slab in our DFT code, 3 runs (90 to 207 atoms): 68 to 1,307 s each on 16 vCPUs (AMD EPYC, Intel Xeon).", "r²SCAN+rVV10 single point of a slab in our DFT code, 3 runs (90 to 207 atoms): 64 to 328 s each on 16 vCPUs (AMD EPYC).", "HSE06 band edges of BiOBr, at listed points and over the zone, in our DFT code (6 atoms): 13 s on 16 vCPUs (AMD EPYC).", "HSE06 band edges of BiOBr over the zone, without and with spin–orbit coupling, each started from r²SCAN, in our DFT code (6 atoms): 175 s on 16 vCPUs (Intel Xeon).", "HSE06 band edges of Ba₃P₂O₈, at listed points and over the zone, in our DFT code (13 atoms): 19 s on 16 vCPUs (AMD EPYC)."]}